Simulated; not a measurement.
{"formula": "Ra2Eu(BO3)2", "space_group": "C2/m", "property": "plasma frequency and Fermi velocity", "method": {"name": "r²SCAN", "program": "The DFT code and BoltzTraP2 26.3.1", "known_error": "In our tests on 28 metals, its plasma frequencies missed the measured ones by 13% in the median and were mostly too high, most of all in the magnets Fe and FeSn, at 1.7 and 2.6 times the measured."}, "notes": ["BoltzTraP2 interpolated the bands from 922 irreducible k-points. The sums over the Fermi surface are at 300 K, without spin–orbit coupling. The plasma frequency is Drude's, unscreened. All electrons are taken to have one mean free path λ, which isn't calculated. Correlations that make electrons heavier are left out.", "r²SCAN puts europium's filled 4f states too high, so the real crystal may be a semiconductor, with no Fermi surface.", "These are the figures of the magnetic order that is given, and can change much with that order.", "The remaining notes are on the crystal's structure and ground state.", "Nearly all the compounds of Ra from which the hull is built are copies of like elements' compounds, so a missing competing phase is likelier than usual.", "r²SCAN can make the volume of a compound of divalent Eu 5% too small.", "r²SCAN can choose the wrong magnetic order in a metal."], "caution": "Some of these results are doubtful; see the notes after them.", "structure": {"cell": {"a": 10.032, "b": 5.581, "c": 6.982, "beta": 119.96}, "sites": [["Ra", "4i", 0.2103, 0, 0.6859], ["Eu", "2a", 0, 0, 0], ["B", "4i", 0.4403, 0, 0.2483], ["O", "4i", 0.2839, 0, 0.1738], ["O", "8j", 0.0189, 0.2852, 0.2804]], "relaxed_in": "r²SCAN", "starting_structure": "a guess, made by putting other elements into another crystal's structure, with its cell estimated from like compounds, by learned potentials and a fit to DFT's volumes"}, "values": {"plasma_frequency_eV": 0.34, "rms_fermi_velocity_1e5_m_per_s": 1.5, "resistivity_times_mean_free_path_1e-16_ohm_m2": null, "lowest_plasma_frequency_eV": 0.3, "highest_plasma_frequency_eV": 0.38, "resistivity_times_mean_free_path_along_best_axis_1e-16_ohm_m2": null, "resistivity_times_mean_free_path_along_worst_axis_1e-16_ohm_m2": null, "spin_polarisation_of_current_percent": 96}, "ground_state": {"method": "r²SCAN", "program": "dft", "energy_above_hull_meV_per_atom": 0, "magnetic_order": "ferromagnetic", "kind_of_order_is_decided_in_this_method": false}, "notes_on_the_results": {"notes": ["The plasma frequency is 0.38 eV at 17° from the normal to the ab plane, 0.33 along b and 0.30 at 17° from a, with a root mean square of 0.34.", "The resistivity times λ is 1000 × 10⁻¹⁶ Ω m² along b, 1100 at 22° from the normal to the ab plane and 1500 at 2° from [10−1], with a harmonic mean of 1200. A product of over 999 isn't given as a value, since it is only rough, and the k-mesh's noise can make it far too low.", "The mean plasma frequency is 0.33 eV for the majority spin and 0.05 eV for the minority spin, which add in squares. In these sums the two spins have 0.03 and 0.00 states per eV and atom. With one relaxation time, the current's spin polarisation is 96%, in favour of the majority spin.", "In this method it has few carriers, whose number rests on a slight overlap of the bands, so these figures are only rough.", "The remaining notes are on the crystal's structure and ground state.", "The magnetic order is undecided, since the lowest states are too close to rank with confidence.", "r²SCAN puts europium's filled 4f states too high, which often closes a gap, and then makes its magnetic order unreliable. In that functional the crystal's electrons nearly fill whole bands, so the real one may well be a semiconductor.", "Spin–orbit coupling takes the ground state's density of states at the Fermi level from 0.04 to 0.00 per eV per atom."]}, "run_times": {"this_property": ["r²SCAN single point with band energies, 5 runs (11 atoms, 480 k-points, spin-polarised): from 51 s (bands at 137 k-points) to 1.8 min (bands at 368 k-points) on 16 vCPUs (Intel Xeon), summing to 6.5 min.", "BoltzTraP2, band interpolation and Boltzmann transport, 3 runs (11 atoms, 9 bands): from 6 s (137 irreducible k-points) to 7 s (922 irreducible k-points) on 4 vCPUs (Intel Xeon), summing to 20 s.", "Together these used 1.8 vCPU-hours."]}}